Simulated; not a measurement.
{"formula": "MnAs4", "space_group": "C2/m", "property": "magnetic ground state among collinear orders", "method": {"name": "r²SCAN", "program": "dft", "known_error": "On metals of V to Ni other than oxides and halides in our tests, it told rightly whether a magnet has a net moment or is an antiferromagnet in 82 of 96, made strong magnets' net moments 14% too large on average, and gave moments to 13 of 22 that have no magnetic order. Its competing phases and elements may have used any of our builds. Put on one zero, their energies agreed within 0.13 meV per atom in nine of ten, but about one magnetic run in fifty ended in another state."}, "notes": ["The moments are spins alone, and a site's is that within a sphere whose radius is about 0.4 of its atom's shortest bond.", "A label such as As1 counts that element's sites, in the structure's order.", "Plain r²SCAN's moments in the antiferromagnetic metals that we tested were about right where the measured ones are large, but 1 to 2 μB too high where those are about 2 μB or less. Plain r²SCAN also gives moments, small or large, to many metals that have no magnetic order."], "caution": "Some of these results are doubtful; see the notes after them.", "values": {"magnetic_order": "antiferromagnetic", "kind_of_order_is_decided_in_this_method": true, "net_moment_μB_per_formula_unit": 0.0, "site_moments_μB": {"Mn": [3.81, -3.81], "As1": [0.04, -0.04, 0.02, -0.02], "As2": [0.09, -0.09, 0.05, -0.05]}, "list_of_orders": [{"order": "the ground state's order (spins opposed in none of the Mn–Mn pairs at 3.92 Å, half at 5.26 Å and half at 5.75 Å)", "energy_meV_per_magnetic_atom": -11.4}, {"order": "spins opposed in none of the Mn–Mn pairs at 3.92 Å, all at 5.26 Å and all at 5.75 Å", "energy_meV_per_magnetic_atom": -5.3}, {"order": "spins opposed in none of the Mn–Mn pairs at 3.92 Å, half at 5.26 Å and all at 5.75 Å", "energy_meV_per_magnetic_atom": -3.8}, {"order": "parallel spins", "energy_meV_per_magnetic_atom": 0}, {"order": "spins opposed in all of the Mn–Mn pairs at 3.92 Å, all at 5.26 Å and half at 5.75 Å", "energy_meV_per_magnetic_atom": 124}]}, "structure": {"cell": {"a": 10.935, "b": 3.893, "c": 5.259, "beta": 106.01}, "sites": [["Mn", "2a", 0, 0, 0], ["As", "4i", 0.2306, 0, 0.3377], ["As", "4i", 0.4404, 0, 0.2598]], "relaxed_in": "r²SCAN", "starting_structure": "a guess, made by putting other elements into another crystal's structure, and relaxing or resizing it with learned potentials"}, "ground_state": {"method": "r²SCAN", "program": "dft", "energy_above_hull_meV_per_atom": 74}, "notes_on_the_results": {"notes": ["By their coarse meshes of k-points, the list's energies can be several meV off.", "Spins are parallel out to 3.89 Å, and opposed in half of the Mn–Mn pairs at 5.26 Å and in half at 5.80 Å.", "This is the lowest state found from 13 collinear starts. The list's distances and energies, per Mn, are from rougher runs with fewer k-points, on the structure relaxed from parallel spins. With the two compared states relaxed and with the full k-points, this state lies 16.5 meV per Mn below parallel spins. The list leaves out further states, from +4.2 up.", "In its magnetic order, a distortion shifts atoms by up to 0.01 Å, which is averaged out in the structure that is given."]}}